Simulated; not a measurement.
{"material": "P6₃/mmc GaSe(0001) on Pm-3m CsPbF₃(110)", "family": "junctions of semiconductors and insulators", "design": {"substrate": "CsPbF3", "film": "GaSe P6_3/mmc", "fit": 1}, "method": "One abrupt interface between two stoichiometric slabs in vacuum, at 0 K, with the film strained to the substrate. Indices are on the axes of each space group's standard setting. Each crystal was relaxed beforehand in r²SCAN+rVV10 in VASP. The learned potential PET-MAD ranked its faces and endings, and with D3 chose the arrangement, and but for magnetic metals and some other magnets set the film's thinning and inner displacements and each slab's far face, which DFT holds as they are. r²SCAN+rVV10 in our DFT code (PAW, 480 eV, dipole correction) relaxed up to 6 Å on each side of the interface, and the same atoms of each slab alone, for up to three pairs of endings. The values are those of the pair with the highest work of separation less the cost of its two cuts, which is the potential's less what the bare slabs gain in DFT. Band edges are those of the unstrained bulk crystals in HSE06, plus any spin–orbit shift, lined up by the atoms' potentials in each slab's middle, and followed to the interface along any field there. The spin–orbit shifts of CsPbF₃ are HSE06's own, on that build. They're how far the whole zone's edges move, against the mean potential, when the coupling is turned on. The spin–orbit shifts of GaSe are from r²SCAN in VASP.", "check_against_measurements": {"summary": "The valence offsets were compared with published measurements on 103 pairs, whatever face was measured, and the conduction offsets on 40, many of them derived from measured gaps. They were 0.91 and 0.93 eV off (root mean square). Half of the valence offsets were within 0.38 eV, but 19 missed by over 1 eV, and the worst by 3.9 eV. Sorted afterwards, those with a face that is said to be made neutral by a partly filled plane, or with a warning of a field, did no better than predicting no change, and those with a gap of over 6 eV were about 1.2 eV off. The work and the dipole are unchecked. About a fifth of the library was added after this comparison: most of its magnets, ordered alloys and semimetals, every crystal of over 24 atoms, and those with Pr, Nd or a noble gas.", "properties": {"valence offset": {"bar": "missed, with a mean error in a change of 0.92 eV, against a bar of 0.35 and 1.76 for predicting no change", "least_change_taken_as_resolved": "0.95 eV"}, "conduction offset": {"bar": "missed, with a mean error in a change of 0.70 eV, against a bar of 0.35 and 1.42 for predicting no change", "least_change_taken_as_resolved": "0.95 eV"}}}, "warnings": ["Nothing tests how far the two crystals would react in time, or whether this interface could be grown. Other faces, endings or oxygen contents can give very different values."], "caution": "Some of these results are doubtful; see the notes after them.", "substrate": {"formula": "CsPbF3", "space_group": "Pm-3m", "lattice_lengths_A": [4.801, 4.801, 4.801], "face": "(110)", "cells_in_the_ending": 1, "outer_planes_before_relaxing": "F, CsPbF at 1.7 Å (the cut goes through a plane of F₂, and leaves it partly filled, with F)", "on_the_relaxed_bare_face": "each element's outermost atom lies at a depth of 0.0 Å for F, 0.7 Å for Pb and 1.0 Å for Cs", "hse06_gap_eV": 2.59, "r2scan_rvv10_gap_without_spin_orbit_coupling_eV": 3.04, "spin_orbit_coupling_included": true, "bare_ionisation_energy_eV": 4.83, "bare_electron_affinity_eV": 2.24}, "film": {"formula": "GaSe", "space_group": "P6_3/mmc", "lattice_lengths_A": [3.757, 3.757, 16.024], "face": "(0001)", "cells_in_the_ending": 1, "outer_planes_before_relaxing": "Se, Ga at 1.2 Å", "on_the_relaxed_bare_face": "each element's outermost atom lies at a depth of 0.0 Å for Se and 1.2 Å for Ga", "note": "The lattice lengths are the unstrained crystal's, and the bare levels the strained film's.", "hse06_gap_eV": 1.79, "r2scan_rvv10_gap_without_spin_orbit_coupling_eV": 1.41, "spin_orbit_coupling_included": true, "bare_ionisation_energy_eV": 5.44, "bare_electron_affinity_eV": 3.64}, "fit": "8 cells of GaSe(0001) on 3 of CsPbF₃(110), with [1-100] along [1-10], in 97.8 Å² and 186 atoms; the film is strained by +4.3% and −4.2% in the plane and +0.0% along its normal", "values": {"valence_offset_eV": -0.62, "conduction_offset_eV": -1.42, "work_of_separation_J_per_m2": 0.23, "shortest_distance_across_A": 3.18, "interface_dipole_eV": -0.02, "alignment": "staggered (type II), with the lower conduction edge in GaSe and the higher valence edge in CsPbF₃"}, "standard_errors": {}, "definitions": {"valence_offset_eV": "The film's valence edge less the substrate's.", "conduction_offset_eV": "The film's conduction edge less the substrate's.", "work_of_separation_J_per_m2": "The energy to part the interface into two relaxed slabs, with the film still strained.", "shortest_distance_across_A": "The shortest distance between an atom of the substrate and one of the film.", "interface_dipole_eV": "How far joining raises the film's levels against the substrate's, from where a common vacuum level puts them."}, "search": ["the learned potential PET-MAD, with D3's dispersion, relaxed 32 placings, and has a work of separation of 0.26 J/m² for this one", "CsPbF₃ ends, before relaxing and in one cell of its face, in F, CsPbF at 1.7 Å (the cut goes through a plane of F₂, and leaves it partly filled, with F)", "GaSe ends, before relaxing and in one cell of its face, in Se, Ga at 1.2 Å"], "other_endings": [], "bonding": "shortest distance across 3.18 Å (Se–F, the film's atom first); contacts within 1.17 times their covalent radii and 0.7 Å of both atoms' shortest: Se–Cs 3.1 per nm² at 3.84–3.99 Å", "structure": {"cell_A": [[0.0, 6.79, 0.0], [-14.404, 0.0, 0.0], [0.0, 0.0, 56.0]], "symbols": "F Cs Pb F F F Cs Pb F F F Cs Pb F F F Cs Pb F F F Cs Pb F F F Cs Pb F F F Cs Pb F F F Cs Pb F F F Cs Pb F F F Cs Pb F F F Cs Pb F F F Cs Pb F F F Cs Pb F F F Cs Pb F F F Cs Pb F F F Cs Pb F F F Cs Pb F F F Cs Pb F F Se Ga Ga Se Se Ga Ga Se Se Ga Ga Se Se Ga Ga Se Se Ga Ga Se Se Ga Ga Se Se Ga Ga Se Se Ga Ga Se Se Ga Ga Se Se Ga Ga Se Se Ga Ga Se Se Ga Ga Se Se Ga Ga Se Se Ga Ga Se Se Ga Ga Se Se Ga Ga Se Se Ga Ga Se Se Ga Ga Se Se Ga Ga Se Se Ga Ga Se Se Ga Ga Se Se Ga Ga Se Se Ga Ga Se Se Ga Ga Se", "substrate_atoms": 90, "positions_from_the_learned_potential_A": [[-7.2, 2.37, 7.07], [-9.6, 3.56, 8.09], [-7.21, 0.25, 7.8], [-9.6, 0.37, 8.18], [-7.22, 5.19, 9.51], [-7.2, 1.35, 9.72], [-9.6, 0.02, 11.24], [-7.19, 3.43, 11.19], [-9.59, 3.49, 11.4], [-7.2, 1.7, 12.88], [-7.2, 5.09, 12.88], [-9.6, 3.4, 14.57], [-7.2, 0.0, 14.57], [-9.6, 0.0, 14.57], [-7.2, 5.09, 16.27], [-7.2, 1.7, 16.27], [-9.6, 0.0, 17.97], [-7.2, 3.4, 17.97], [-9.6, 3.4, 17.97], [-7.2, 1.7, 19.67], [-7.2, 5.09, 19.67], [-9.62, 3.42, 21.29], [-7.19, 0.02, 21.36], [-9.58, 0.09, 21.13], [-7.22, 4.7, 22.74], [-7.18, 1.79, 23.02], [-9.62, 0.26, 24.42], [-7.21, 3.66, 24.71], [-9.61, 3.73, 24.34], [-7.21, 5.82, 25.32], [-2.4, 2.37, 7.07], [-4.8, 3.56, 8.09], [-2.41, 0.25, 7.8], [-4.8, 0.37, 8.18], [-2.42, 5.19, 9.51], [-2.4, 1.35, 9.72], [-4.8, 0.02, 11.24], [-2.39, 3.43, 11.19], [-4.78, 3.49, 11.4], [-2.4, 1.7, 12.88], [-2.4, 5.09, 12.88], [-4.8, 3.4, 14.57], [-2.4, 0.0, 14.57], [-4.8, 0.0, 14.57], [-2.4, 5.09, 16.27], [-2.4, 1.7, 16.27], [-4.8, 0.0, 17.97], [-2.4, 3.4, 17.97], [-4.8, 3.4, 17.97], [-2.4, 1.7, 19.67], [-2.4, 5.09, 19.67], [-4.79, 3.41, 21.32], [-2.39, 0.03, 21.36], [-4.78, 0.09, 21.13], [-2.42, 4.77, 22.83], [-2.41, 1.81, 23.02], [-4.78, 0.25, 24.51], [-2.41, 3.65, 24.76], [-4.8, 3.78, 24.34], [-2.41, 5.76, 25.51], [-12.0, 2.37, 7.07], [-0.0, 3.56, 8.09], [-12.01, 0.25, 7.8], [-14.4, 0.37, 8.18], [-12.02, 5.19, 9.51], [-12.01, 1.35, 9.72], [-14.4, 0.02, 11.24], [-12.0, 3.43, 11.19], [-14.39, 3.49, 11.4], [-12.0, 1.7, 12.88], [-12.0, 5.09, 12.88], [0.0, 3.4, 14.57], [-12.0, 0.0, 14.57], [0.0, 0.0, 14.57], [-12.0, 5.09, 16.27], [-12.0, 1.7, 16.27], [0.0, 0.0, 17.97], [-12.0, 3.4, 17.97], [0.0, 3.4, 17.97], [-12.0, 1.7, 19.67], [-12.0, 5.09, 19.67], [-0.01, 3.42, 21.33], [-12.01, 0.03, 21.36], [-14.39, 0.07, 21.12], [-12.0, 4.72, 22.77], [-12.08, 1.81, 23.02], [-0.04, 0.23, 24.53], [-12.03, 3.66, 24.72], [-0.02, 3.81, 24.34], [-12.01, 5.81, 25.36], [-13.1, 0.99, 48.93], [-0.49, 6.6, 47.77], [-0.49, 6.6, 45.33], [-13.09, 0.99, 44.17], [-0.49, 6.58, 40.9], [-13.09, 0.97, 39.75], [-13.09, 0.97, 37.31], [-0.49, 6.58, 36.16], [-13.09, 0.99, 32.89], [-0.49, 6.6, 31.73], [-0.5, 6.6, 29.28], [-13.09, 1.0, 28.12], [-2.29, 0.99, 48.93], [-4.09, 6.6, 47.77], [-4.09, 6.6, 45.33], [-2.29, 0.99, 44.17], [-4.09, 6.58, 40.9], [-2.29, 0.97, 39.75], [-2.29, 0.97, 37.31], [-4.09, 6.58, 36.16], [-2.29, 0.99, 32.89], [-4.09, 6.6, 31.73], [-4.09, 6.6, 29.28], [-2.29, 1.01, 28.12], [-0.49, 4.39, 48.93], [-2.29, 3.21, 47.77], [-2.29, 3.2, 45.33], [-0.49, 4.39, 44.17], [-2.29, 3.18, 40.9], [-0.49, 4.36, 39.75], [-0.49, 4.36, 37.31], [-2.29, 3.18, 36.16], [-0.49, 4.39, 32.89], [-2.29, 3.21, 31.73], [-2.29, 3.21, 29.29], [-0.48, 4.39, 28.12], [-5.89, 0.99, 48.93], [-7.7, 6.6, 47.77], [-7.69, 6.6, 45.33], [-5.89, 0.99, 44.17], [-7.69, 6.58, 40.9], [-5.89, 0.97, 39.75], [-5.89, 0.97, 37.31], [-7.69, 6.58, 36.16], [-5.89, 0.99, 32.89], [-7.69, 6.6, 31.73], [-7.69, 6.6, 29.29], [-5.89, 1.0, 28.13], [-4.09, 4.39, 48.93], [-5.9, 3.21, 47.77], [-5.89, 3.2, 45.33], [-4.09, 4.39, 44.17], [-5.89, 3.18, 40.9], [-4.09, 4.36, 39.75], [-4.09, 4.36, 37.31], [-5.89, 3.18, 36.16], [-4.09, 4.39, 32.89], [-5.89, 3.2, 31.74], [-5.88, 3.2, 29.31], [-4.1, 4.39, 28.13], [-9.49, 0.99, 48.93], [-11.3, 6.6, 47.77], [-11.29, 6.6, 45.33], [-9.49, 0.99, 44.17], [-11.29, 6.58, 40.9], [-9.49, 0.97, 39.75], [-9.49, 0.97, 37.31], [-11.29, 6.58, 36.16], [-9.49, 0.99, 32.89], [-11.29, 6.6, 31.73], [-11.3, 6.6, 29.28], [-9.49, 0.99, 28.13], [-7.69, 4.39, 48.93], [-9.5, 3.21, 47.77], [-9.49, 3.2, 45.33], [-7.69, 4.39, 44.17], [-9.49, 3.18, 40.9], [-7.69, 4.36, 39.75], [-7.69, 4.36, 37.31], [-9.49, 3.18, 36.16], [-7.69, 4.39, 32.89], [-9.49, 3.2, 31.75], [-9.5, 3.19, 29.33], [-7.7, 4.37, 28.18], [-11.3, 4.39, 48.93], [-13.1, 3.21, 47.77], [-13.09, 3.2, 45.33], [-11.29, 4.39, 44.17], [-13.1, 3.18, 40.9], [-11.29, 4.36, 39.75], [-11.29, 4.36, 37.31], [-13.09, 3.18, 36.16], [-11.29, 4.39, 32.89], [-13.1, 3.2, 31.74], [-13.11, 3.2, 29.31], [-11.28, 4.37, 28.17]], "relaxed_positions_A": [[-7.2, 2.37, 7.07], [-9.6, 3.56, 8.09], [-7.21, 0.25, 7.8], [-9.6, 0.37, 8.18], [-7.22, 5.19, 9.51], [-7.2, 1.35, 9.72], [-9.6, 0.02, 11.24], [-7.19, 3.43, 11.19], [-9.59, 3.49, 11.4], [-7.2, 1.7, 12.88], [-7.2, 5.09, 12.88], [-9.6, 3.4, 14.57], [-7.2, 0.0, 14.57], [-9.6, 0.0, 14.57], [-7.2, 5.09, 16.27], [-7.2, 1.7, 16.27], [-9.6, 0.0, 17.97], [-7.2, 3.4, 17.97], [-9.6, 3.4, 17.97], [-7.2, 1.7, 19.67], [-7.2, 5.09, 19.67], [-9.61, 3.39, 21.29], [-7.2, 0.03, 21.33], [-9.59, 0.13, 21.1], [-7.22, 4.71, 22.76], [-7.19, 1.82, 23.0], [-9.62, 0.17, 24.37], [-7.2, 3.64, 24.69], [-9.62, 3.77, 24.34], [-7.19, 5.8, 25.36], [-2.4, 2.37, 7.07], [-4.8, 3.56, 8.09], [-2.41, 0.25, 7.8], [-4.8, 0.37, 8.18], [-2.42, 5.19, 9.51], [-2.4, 1.35, 9.72], [-4.8, 0.02, 11.24], [-2.39, 3.43, 11.19], [-4.78, 3.49, 11.4], [-2.4, 1.7, 12.88], [-2.4, 5.09, 12.88], [-4.8, 3.4, 14.57], [-2.4, 0.0, 14.57], [-4.8, 0.0, 14.57], [-2.4, 5.09, 16.27], [-2.4, 1.7, 16.27], [-4.8, 0.0, 17.97], [-2.4, 3.4, 17.97], [-4.8, 3.4, 17.97], [-2.4, 1.7, 19.67], [-2.4, 5.09, 19.67], [-4.8, 3.4, 21.3], [-2.4, 0.03, 21.33], [-4.79, 0.12, 21.1], [-2.41, 4.78, 22.85], [-2.41, 1.83, 22.99], [-4.77, 0.18, 24.42], [-2.41, 3.63, 24.74], [-4.8, 3.78, 24.33], [-2.4, 5.74, 25.53], [-12.0, 2.37, 7.07], [-0.0, 3.56, 8.09], [-12.01, 0.25, 7.8], [-14.4, 0.37, 8.18], [-12.02, 5.19, 9.51], [-12.01, 1.35, 9.72], [-14.4, 0.02, 11.24], [-12.0, 3.43, 11.19], [-14.39, 3.49, 11.4], [-12.0, 1.7, 12.88], [-12.0, 5.09, 12.88], [0.0, 3.4, 14.57], [-12.0, 0.0, 14.57], [0.0, 0.0, 14.57], [-12.0, 5.09, 16.27], [-12.0, 1.7, 16.27], [0.0, 0.0, 17.97], [-12.0, 3.4, 17.97], [0.0, 3.4, 17.97], [-12.0, 1.7, 19.67], [-12.0, 5.09, 19.67], [-0.01, 3.4, 21.3], [-12.01, 0.03, 21.33], [-14.4, 0.11, 21.09], [-12.0, 4.72, 22.78], [-12.05, 1.82, 23.0], [-0.04, 0.18, 24.43], [-12.03, 3.64, 24.7], [-0.02, 3.79, 24.32], [-12.04, 5.79, 25.39], [-13.1, 1.0, 48.89], [-0.49, 6.61, 47.73], [-0.49, 6.6, 45.29], [-13.1, 1.0, 44.13], [-0.49, 6.58, 40.86], [-13.1, 0.97, 39.71], [-13.1, 0.97, 37.27], [-0.49, 6.58, 36.12], [-13.1, 1.0, 32.85], [-0.49, 6.6, 31.69], [-0.5, 6.61, 29.24], [-13.09, 1.01, 28.1], [-2.29, 1.0, 48.89], [-4.1, 6.61, 47.73], [-4.09, 6.6, 45.29], [-2.29, 1.0, 44.13], [-4.09, 6.58, 40.86], [-2.29, 0.97, 39.71], [-2.29, 0.97, 37.27], [-4.09, 6.58, 36.12], [-2.29, 1.0, 32.85], [-4.09, 6.6, 31.69], [-4.09, 6.61, 29.24], [-2.29, 1.01, 28.09], [-0.49, 4.39, 48.89], [-2.29, 3.21, 47.73], [-2.29, 3.21, 45.29], [-0.49, 4.39, 44.13], [-2.29, 3.19, 40.86], [-0.49, 4.37, 39.71], [-0.49, 4.37, 37.27], [-2.29, 3.19, 36.12], [-0.49, 4.39, 32.85], [-2.29, 3.21, 31.69], [-2.29, 3.22, 29.25], [-0.48, 4.39, 28.09], [-5.89, 1.0, 48.89], [-7.7, 6.61, 47.73], [-7.69, 6.6, 45.29], [-5.89, 1.0, 44.13], [-7.69, 6.58, 40.86], [-5.89, 0.97, 39.71], [-5.89, 0.97, 37.27], [-7.69, 6.58, 36.12], [-5.89, 1.0, 32.85], [-7.69, 6.61, 31.69], [-7.69, 6.6, 29.26], [-5.9, 1.01, 28.1], [-4.09, 4.39, 48.89], [-5.9, 3.21, 47.73], [-5.89, 3.21, 45.29], [-4.09, 4.39, 44.13], [-5.89, 3.19, 40.86], [-4.09, 4.37, 39.71], [-4.09, 4.37, 37.27], [-5.89, 3.19, 36.12], [-4.09, 4.39, 32.85], [-5.89, 3.21, 31.7], [-5.88, 3.21, 29.28], [-4.1, 4.39, 28.1], [-9.5, 1.0, 48.89], [-11.3, 6.61, 47.73], [-11.29, 6.6, 45.29], [-9.49, 1.0, 44.13], [-11.3, 6.58, 40.86], [-9.49, 0.97, 39.71], [-9.49, 0.97, 37.27], [-11.29, 6.58, 36.12], [-9.49, 1.0, 32.85], [-11.3, 6.61, 31.69], [-11.3, 6.6, 29.25], [-9.49, 1.0, 28.12], [-7.7, 4.39, 48.89], [-9.5, 3.21, 47.73], [-9.49, 3.21, 45.29], [-7.69, 4.39, 44.13], [-9.5, 3.19, 40.86], [-7.69, 4.37, 39.71], [-7.69, 4.37, 37.27], [-9.49, 3.19, 36.12], [-7.69, 4.39, 32.85], [-9.49, 3.2, 31.72], [-9.5, 3.2, 29.3], [-7.7, 4.38, 28.15], [-11.3, 4.39, 48.89], [-13.1, 3.21, 47.73], [-13.09, 3.21, 45.29], [-11.3, 4.39, 44.13], [-13.1, 3.19, 40.86], [-11.3, 4.37, 39.71], [-11.29, 4.37, 37.27], [-13.1, 3.19, 36.12], [-11.29, 4.39, 32.85], [-13.1, 3.21, 31.7], [-13.1, 3.21, 29.27], [-11.28, 4.38, 28.14]], "largest_force_eV_per_A": 0.07}, "notes_on_the_results": {"warnings": ["CsPbF₃'s bare levels, and so the dipole, are those of its partly filled plane, and may be far from a real surface's. So may the line-up, where the crystals hardly bond.", "The joined cell has rearranged, moving an atom of F in CsPbF₃ by 1.3 Å, and another search could end elsewhere.", "Alone, the slab of CsPbF₃ has rearranged, moving an atom of F by 1.3 Å, much as in the joined cell. Its bare levels are that slab's, and the work is measured against it.", "The comparison with measurements had no search of the whole zone, and took every spin–orbit shift from r²SCAN, so it doesn't test how the edges of CsPbF₃ are found here."]}, "run_times": ["structure search with the learned potential PET-MAD and D3 (186 atoms): 320 s on 16 vCPUs (AMD EPYC).", "r²SCAN+rVV10 potentials and edges of a bulk crystal in our DFT code, 2 runs (5 to 8 atoms): 5 to 7 s each on 16 vCPUs (AMD EPYC, Intel Xeon).", "HSE06 band edges of a bulk crystal in our DFT code, 2 runs (5 to 8 atoms): 5 to 7 s each on 16 vCPUs (AMD EPYC).", "r²SCAN+rVV10 relaxation of a slab in our DFT code, 3 runs (90 to 186 atoms): 188 to 1,845 s each on 16 vCPUs (Intel Xeon).", "r²SCAN+rVV10 single point of a slab in our DFT code, 3 runs (90 to 186 atoms): 131 to 659 s each on 16 vCPUs (Intel Xeon).", "HSE06 band edges of CsPbF₃, at listed points and over the zone, in our DFT code (5 atoms): 9 s on 16 vCPUs (AMD EPYC).", "HSE06 band edges of CsPbF₃ over the zone, without and with spin–orbit coupling, each started from r²SCAN, in our DFT code (5 atoms): 24 s on 16 vCPUs (Intel Xeon).", "HSE06 band edges of GaSe, at listed points and over the zone, in our DFT code (8 atoms): 13 s on 16 vCPUs (AMD EPYC)."]}